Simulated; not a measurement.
{"formula": "FrIrO3", "space_group": "P6_3/mmc", "property": "Bader charges", "method": {"name": "r²SCAN, with Bader's analysis of the density", "program": "our DFT code", "known_error": "In our tests on over 100 crystals, our DFT code's and VASP's mean charges of an element differed by 0.01 e in the median, and by about 0.3 e at most, in perchlorates, where our DFT code's match a calculation with all the electrons."}, "notes": ["A Bader charge is not an oxidation state: in a salt it's usually smaller, and in an alloy it also counts how the atoms share the space.", "Our own script averages the atoms' charges, and gives any maximum of the density on a bond between two like atoms of a non-metal or metalloid to those atoms.", "Electrons between the atoms, as in an electride, count as an atom's unless the density has a maximum there.", "The values leave out spin–orbit coupling.", "The remaining notes are on the crystal's structure and ground state.", "Nearly all the compounds of Fr from which the hull is built are copies of like elements' compounds, so a missing competing phase is likelier than usual."], "values": {"mean_charges_e": {"Fr": 0.93, "Ir": 1.89, "O": -0.94}, "mean_basin_volumes_Å3": {"Fr": 38.7, "Ir": 11.7, "O": 14.8}}, "structure": {"cell": {"a": 6.533, "c": 5.125}, "sites": [["Fr", "2c", "1/3", "2/3", 0.25], ["Ir", "2a", 0, 0, 0], ["O", "6h", 0.8673, 0.7346, 0.25]], "relaxed_in": "r²SCAN", "starting_structure": "a guess, made by putting other elements into another crystal's structure, with its cell estimated from like compounds, by learned potentials and a fit to DFT's volumes"}, "ground_state": {"method": "r²SCAN", "program": "our DFT code", "energy_above_hull_meV_per_atom": 0, "magnetic_order": "none"}, "run_times": {"this_property": ["Our DFT code, r²SCAN single point with Bader charges (10 atoms, 640 k-points): 40 s on 4 vCPUs (Intel Xeon)."]}}